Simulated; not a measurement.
{"reaction": "MoHCp(CO)3 + Cl → MoCp(CO)3 + HCl", "what": "Abstraction in the gas: Cl takes H from Mo.", "abbreviations": {"Cp": "cyclopentadienyl, C5H5"}, "about": "One reaction of two uncharged molecules in the gas. The first is a precursor for atomic layer or chemical vapour deposition, a fragment of one or the product of its earlier exchanges, and the other a co-reactant, etchant, by-product or radical that it may meet. Such reactions run where doses overlap, and are only analogues of those on a surface. The reaction was listed by rule, so the same pair may react faster in another way, and its molecules may never have been made. Each is taken as a monomer, though some, such as BH3 and many of Al's, dimerise. Formulas show which atoms are joined, and no multiple bonds.", "method": {"program": "PySCF 2.15.1, in Gaussian basis sets with density fitting. Elements beyond Kr have scalar-relativistic core potentials, and lighter ones no relativity.", "search": "The learned potential OrbMol-v2 searched each molecule's shapes, conformers and spins. It sought the path from random guesses with the bonds half made, and by drawing the free molecules together, and followed each saddle down on both sides. Isomers of one complex are taken to interconvert freely.", "structures": "The lowest few forms of each molecule and the lowest path's saddles were relaxed in ωB97X-D3(BJ), in def2-TZVP with def2-SVP on C and H. So were that path's intermediates, and the reactants' complex and the deepest one where the potential binds them by over 34 kJ/mol, in one whole spin. That functional also gave the harmonic vibrations (by finite differences), the dipoles, the Mayer bond orders and the Hirshfeld charges, whose free atoms are spherical, spin-restricted Hartree–Fock ones.", "energies": "Single points on those structures in def2-TZVPD, with no counterpoise correction. ωB97M-V is the main method, and each molecule has the spin that is lowest in it. Open shells are unrestricted, and so is a singlet saddle, pair's complex or molecule with a partly filled d shell, where ωB97X-D3(BJ) finds that lower. Those states were tested for stability only in that functional, from which the others start. The d⁰ molecules of Cr, Ru and Os were tested too, unless a doubt says otherwise, but are taken as open shells only where all four functionals prefer that by 8 kJ/mol or more, since exact exchange favours it. Other singlet molecules are restricted and untested. r²SCAN has no exact exchange, and usually puts barriers too low. Spin–orbit coupling is left out, but for the levels of free O, OH and halogen atoms, which are from separate first-order PBE0 runs in our DFT code.", "thermal_terms": "Ideal gases at 1 bar, of rigid rotors with unscaled harmonic vibrations, each in one conformer. The entropy of modes under about 100 cm⁻¹ is damped by Grimme's formula. All the methods share these terms.", "rates": "Transition-state theory from the free reactants over each saddle, with Eckart's tunnelling. That is in series with their meeting, as hard spheres 5 Å across, and with the products' parting, by detailed balance with such a meeting (or for a single product, with its falling apart at kT/h). They're forward rates, in the limit of high pressure, with any complex in a steady state. An error of 10 kJ/mol changes one eightfold at 300 °C. The shared entropies' error can be tenfold too, and isn't in the spread."}, "known_errors": ["Against measurements on small molecules, ωB97M-V missed three of our five marks. Its reaction enthalpies are off by 7 kJ/mol on average (8%) in 27 cases with no transition metal, which passed, and by 20 (24%) in 14 with one, which missed. Its 16 rates of abstraction are off threefold on average, which passed. Its 12 other rates are off twentyfold, and their changes between like cases by 106%, which missed. The worst are its only two of transition metals: Ti(NMe2)4 with NH3 is ten million times too slow, for no known reason, and Fe(CO)4 with H2, which changes spin, 20,000 times too fast. Its 20 activation energies are off by 7 kJ/mol (42%), which missed. In that order CCSD(T), which lacks that Ti case, is off by 6%, 16%, elevenfold, eightfold and 21%. Four more cases have no calculated rate. Nearly all the rates are of silanes and germanes, and none is of Mo, W, Ru, Rh or Ir, nor of an exchange between centres, a silylation, an addition to an oxo or a transfer of O.", "In 47 random cases with a rate, most of them small, a separate search from other random starts gave one over ten times higher in 1 (2%), by 300,000 times, and over ten times lower in 2.", "DFT refines only the potential's lowest saddle for a stage, unless that fails. "], "molecules": {"MoHCp(CO)3": {"spin": "singlet", "reacting_bonds": ["Mo–H 1.70 Å, order 0.72"], "charges_e": ["Mo +0.30"], "dipole_D": 3.69, "symmetry_number": 1}, "Cl": {"spin": "doublet", "dipole_D": 0.0, "symmetry_number": 1}, "MoCp(CO)3": {"spin": "doublet", "charges_e": ["Mo +0.32"], "dipole_D": 3.56, "symmetry_number": 1}, "HCl": {"spin": "singlet", "reacting_bonds": ["Cl–H 1.28 Å, order 0.99"], "charges_e": ["Cl -0.13"], "dipole_D": 1.26, "symmetry_number": 1}}, "reaction_enthalpy_at_298_K_kJ_mol": {"ωB97M-V": -147.2, "PW6B95-D3(BJ)": -147.4, "PBE0-D3(BJ)": -144.7, "r²SCAN-D4": -147.1, "range": "2.7 kJ/mol, 2% of their mean size", "signs": "agree"}, "of_which_zero_point_kJ_mol": -3.9, "reaction_entropy_at_298_K_J_mol_K": 36.9, "ωB97M-V_reaction_free_energy_at_1_bar_kJ_mol": {"100 °C": -160.7, "200 °C": -164.1, "300 °C": -167.3, "400 °C": -170.3}, "paths": [{"whole_spin": "doublet", "tries": 208, "path": "The lowest found. A lower one may exist.", "stages": [{"saddle_between": "the reactants' complex and the products' complex, by descents on the potential, whose saddle is like this one", "imaginary_mode_cm-1": "616i", "enthalpy_over_the_free_reactants_at_298_K_kJ_mol": {"ωB97M-V": -82.6, "PW6B95-D3(BJ)": -95.0, "PBE0-D3(BJ)": -96.6, "r²SCAN-D4": -108.5, "range": "25.9 kJ/mol, 27% of their mean size", "signs": "agree"}, "of_which_zero_point_kJ_mol": -5.3, "entropy_at_298_K_J_mol_K": -106.6, "parting": ["Mo–H 1.76 Å, order 0.57"], "forming": ["Cl–H 1.89 Å, order 0.18"], "other_bonds_between_the_two": ["Mo–Cl 2.90 Å, order 0.57"], "charge_on_the_first_reactants_atoms_e": 0.31, "spin_on_them": 0.65, "structure_Å": "Mo 0.00 0.00 0.00; C -1.37 1.55 -1.09; H -1.79 1.30 -2.07; C -0.12 2.20 -0.85; H 0.57 2.56 -1.60; C 0.04 2.32 0.56; H 0.89 2.77 1.07; C -1.09 1.72 1.19; H -1.26 1.66 2.26; C -1.97 1.26 0.17; H -2.92 0.74 0.31; C 1.79 0.01 0.83; O 2.83 0.06 1.32; C 0.98 -0.73 -1.58; O 1.53 -1.13 -2.49; C -0.38 -1.41 1.37; O -0.62 -2.20 2.15; H -0.26 -1.67 -0.51; Cl -1.98 -1.67 -1.30"}], "lowest_complexes_found": [{"what": "the reactants' complex", "enthalpy_over_the_free_reactants_at_298_K_kJ_mol": {"ωB97M-V": -104.3, "PW6B95-D3(BJ)": -105.9, "PBE0-D3(BJ)": -102.3, "r²SCAN-D4": -113.0, "range": "10.7 kJ/mol, 10% of their mean size", "signs": "agree"}, "entropy_at_298_K_J_mol_K": -106.4, "parting": ["Mo–H 1.70 Å, order 0.73"], "forming": ["Cl–H 2.89 Å, order 0.00"], "other_bonds_between_the_two": ["Mo–Cl 2.69 Å, order 0.76"], "charge_on_the_first_reactants_atoms_e": 0.41, "spin_on_them": 0.81}]}], "rates": {"°C": [100, 200, 300, 400], "log10_rate_constant_cm3_per_molecule_and_s": {"ωB97M-V": [-9.4, -9.4, -9.3, -9.3], "PW6B95-D3(BJ)": [-9.4, -9.4, -9.3, -9.3], "PBE0-D3(BJ)": [-9.4, -9.4, -9.3, -9.3], "r²SCAN-D4": [-9.4, -9.4, -9.3, -9.3], "range": [0.0, 0.0, 0.0, 0.0]}, "ωB97M-V_log10_chance_per_collision": [0.0, 0.0, 0.0, 0.0], "ωB97M-V_limited_at_300_°C_by": "the reactants' meeting, so this is only a ceiling, and the need to line up can make the real rate far lower", "ωB97M-V_tunnelling_factor_at_the_highest_saddle": [1.0, 1.0, 1.0, 1.0]}, "doubts": ["Some of these results are doubtful; see the notes after them."], "notes_on_the_results": {"doubts": ["Its highest saddle lies below the free reactants in electronic energy, where transition-state theory overstates the rate. No barrier was sought on the way into the complex before it."]}, "run_times": ["search over shapes, conformers and spins, with the learned potential OrbMol-v2, 3 runs (2 to 18 atoms): 10 to 160 s each on 4 vCPUs (AMD EPYC).", "ωB97X-D3(BJ) relaxations and vibrations, and single points in four functionals, in PySCF, 2 runs (17 to 18 atoms): 2,907 to 3,299 s each on 8 vCPUs (AMD EPYC).", "ωB97X-D3(BJ) relaxations and vibrations, and single points in four functionals, in PySCF, 2 runs (1 to 2 atoms): 4 to 8 s each on 4 vCPUs (AMD EPYC).", "search for a reaction's path, with the learned potential OrbMol-v2, 2 runs (19 atoms): 742 to 967 s each on 16 vCPUs (AMD EPYC).", "ωB97X-D3(BJ) saddle search and vibrations, and single points in four functionals, in PySCF (19 atoms): 2,226 s on 16 vCPUs (AMD EPYC).", "ωB97X-D3(BJ) relaxation of a complex, its vibrations, and single points in four functionals, in PySCF (19 atoms): 4,015 s on 16 vCPUs (AMD EPYC)."]}